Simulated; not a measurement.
{"formula": "Cs3TlGe2O7", "space_group": "C2/c", "property": "orbital make-up of the electronic states", "method": {"name": "r²SCAN, with Löwdin's projections of the states", "program": "our DFT code", "known_error": "In our tests on 61 crystals, our DFT code and VASP agreed within 0.05 eV on a centre and 1 point on a share nine times in ten, but another choice of orbitals often changes a share by 10 to 60% of itself, and typically moves a centre by 0.1 eV, or by 0.3 for an early metal's d and 0.7 for a metal's p."}, "notes": ["Our DFT code projects the states on free atoms' orbitals, made orthogonal by Löwdin's method, and our own script averages over energy, so counts and shares are approximate.", "A shell's centre is the mean energy of the middle 80% of its filled states, over all its element's atoms, and its marks are the means around their 10% and 90% points. Its count includes its share of the bonds, so a formally empty shell has one too.", "What a shell has below the lowest energy that is counted, as in the 2s bands of N, O and F, is left out, so its count can be short.", "Energies are from the valence-band top, and states are counted down to −12 eV, or −17 for Cs 5p, Tl 6s and Ge 4s. A shell may have gaps between its marks, so its centre is a mean and needn't be a level. Weight in a distant band can pull a mark far out, and the centre too.", "The shares of the highest filled and the lowest empty state are means over any states that are degenerate with them. Those within 0.3 eV can differ, since a flatter band nearby can outweigh that state.", "The rest of the states lies in shells that aren't named, such as most elements' outer s, or in no orbital, as between the atoms. Most metals' empty p shells aren't projected on, so their neighbours' counts and shares take in part of that weight.", "The empty d shell of Cs isn't projected on, so the other atoms' shares take in part of that weight.", "These states are calculated without spin–orbit coupling, which would split Cs 5p and Tl 6p.", "The remaining notes are on the crystal's structure and ground state.", "The gap in r²SCAN is typically 20 to 30% too narrow, by our tests."], "values": {"filled_shells": {"Cs 5p": {"electrons_per_atom": 5.9, "centre_eV": -6.62, "lower_mark_eV": -7.0, "upper_mark_eV": -6.0}, "Tl 6s": {"electrons_per_atom": 0.8, "centre_eV": -5.46, "lower_mark_eV": -7.0, "upper_mark_eV": -3.5}, "Tl 6p": {"electrons_per_atom": 0.8, "centre_eV": -3.1, "lower_mark_eV": -6.4, "upper_mark_eV": -1.3}, "Ge 4s": {"electrons_per_atom": 0.6, "centre_eV": -6.63, "lower_mark_eV": -11.3, "upper_mark_eV": -4.2}, "Ge 4p": {"electrons_per_atom": 1.0, "centre_eV": -3.55, "lower_mark_eV": -6.8, "upper_mark_eV": -1.3}, "O 2p": {"electrons_per_atom": 5.1, "centre_eV": -1.79, "lower_mark_eV": -5.3, "upper_mark_eV": -0.2}}, "shares_within_0.3_eV_of_the_valence_band_top_percent": {"O 2p": 94, "Ge 4p": 1, "the rest": 4}, "shares_within_0.3_eV_of_the_conduction_band_bottom_percent": {"O 2p": 36, "Tl 6s": 31, "Ge 4s": 3, "Ge 4p": 1, "Tl 6p": 1, "the rest": 28}, "shares_of_the_highest_filled_state_percent": {"O 2p": 96, "Ge 4p": 1, "the rest": 3}, "shares_of_the_lowest_empty_state_percent": {"O 2p": 32, "Tl 6s": 27, "Ge 4s": 3, "Ge 4p": 1, "the rest": 37}}, "structure": {"cell": {"a": 9.818, "b": 17.924, "c": 7.815, "beta": 126.63}, "sites": [["Cs", "4e", 0, 0.0031, 0.25], ["Cs", "8f", 0.2138, 0.1975, 0.7299], ["Tl", "4e", 0, 0.445, 0.25], ["Ge", "8f", 0.1748, 0.3953, 0.7504], ["O", "4e", 0, 0.6342, 0.25], ["O", "8f", 0.1258, 0.3638, 0.5044], ["O", "8f", 0.1396, 0.1417, 0.0368], ["O", "8f", 0.1861, 0.4946, 0.7485]], "relaxed_in": "r²SCAN", "starting_structure": "a guess, made by putting other elements into another crystal's structure, and relaxing or resizing it with learned potentials"}, "ground_state": {"method": "r²SCAN", "program": "our DFT code", "energy_above_hull_meV_per_atom": 0, "magnetic_order": "none"}, "notes_on_the_results": {"notes": ["The highest energy at which Cs 5p holds most of the states is −6.12 eV, with no empty range between that and the next filled states."]}, "run_times": {"this_property": ["Our DFT code, r²SCAN single point with density of states (26 atoms, 4×4×4 k-mesh, 8×8×8 k-mesh for the density of states): 1.9 min on 16 vCPUs (Intel Xeon)."]}}